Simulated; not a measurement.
{"title": "Ordered monolayers of R–SH (R = biphenyl-4-yl) on bare Pt(111)", "method": "Plane-wave PAW DFT in VASP 6.6.1, at 0 K with no vibrations. rev-vdW-DF2 relaxed the structures, and r²SCAN+rVV10, optB88-vdW and BEEF-vdW are single points on those. The three vdW-DFs use VASP's recommended PAW datasets at 500 eV, and r²SCAN+rVV10 harder ones at 600 eV. The single points have real-space projectors, a dipole correction and on a metal a finer mesh of k-points than the relaxations. Smearing is Gaussian, of 0.15 eV on a metal and otherwise 0.03, and energies are extrapolated to none. At each density, rigid molecules with extended chains were packed from random starts, the learned potential PET-MAD-S with D3 relaxed and varied the best of those, and DFT relaxed the lowest few. The free molecule is the lowest of up to four conformers, with its chain extended.", "known_errors": "This kind of calculation missed our marks against measured monolayers, each of which was compared at its measured density, or else at the one with the lowest energy per molecule. For 33 layers the change of work function was off by 0.5 to 0.6 eV (69 to 87%, by the functional), mostly too negative, which is about as poor as guessing one value. Only 8 of those were measured from a clean face, and there rev-vdW-DF2 was off by 0.4 eV (56%). The tilts of 22 were off by 23° (109%), mostly too large. The thicknesses of 13 were off by 18%, and the densities of 18 by 19%, both mostly too small. The energies are unchecked. A second, harder search of 55 random layers found a packing over 0.1 eV lower for 3 of them, by up to 0.3 eV (16%). It moved their changes of work function, which depend strongly on the packing, by about 0.14 eV (12%) on average, and by up to 1.6 eV. Finer k-points moved 16 layers' energies by at most 0.02 eV (0.3% on average). The layer is a perfect crystal with at most three molecules in its cell, on a flat face. So small a cell can space the heads unevenly, which overstates a layer's crowding. A real layer has disordered chains, domains and pinholes, and may rebuild the face, as thiolates do on Cu, Ag and Au by binding adatoms. The search started from the stated form of the head, with acidic protons free to move, so another form may be lower. No barrier to forming the layer, or to its falling apart, was calculated. The energies leave out the entropy that a gas loses on binding, and any solvent, so they don't by themselves say which density forms. ", "face": {"name": "bare Pt(111)", "made": "The slab was cut from the bulk crystal, with 4 atomic layers. The lowest 2 are held at the bulk's places. It keeps the lattice constants of r²SCAN+rVV10, and was relaxed again in each layer's own cell."}, "molecule": {"formula": "C₁₂H₁₀S", "smiles": "Sc1ccc(cc1)c1ccccc1", "R": "biphenyl-4-yl"}, "equation": "R–SH → RS* + ½ H₂", "notation": "* marks what is on the face, and a negative energy is downhill from the clean face and the gas. A tilt is from the face's normal, and the thickness runs from the clean face's highest atom to each molecule's highest, both other than H, and is averaged over the cell's molecules. The change of work function is that of the vacuum level over the face, against that under the slab.", "layers": [{"molecules_per_nm²": 5.0, "area_per_molecule_Å²": 20.0, "molecules_in_the_cell": 2, "k_points": "6×8", "energy_of_the_equation_per_molecule_eV": {"rev-vdW-DF2": -1.68, "r²SCAN+rVV10": -1.91, "optB88-vdW": -1.86, "BEEF-vdW": -0.84}, "energy_per_area_in_rev-vdW-DF2_eV_per_nm²": -8.4, "change_of_work_function_eV": {"rev-vdW-DF2": -2.6, "r²SCAN+rVV10": -2.61, "optB88-vdW": -2.55, "BEEF-vdW": -2.43}, "work_function_of_the_clean_slab_eV": {"rev-vdW-DF2": 5.99, "r²SCAN+rVV10": 5.84, "optB88-vdW": 6.0, "BEEF-vdW": 5.92}, "tilt_of_each_tail_degrees": [13, 20], "thickness_Å": 10.2, "each_molecule's_bonds_to_the_face_Å": ["S–Pt 2.28, S–Pt 2.29, S–Pt 2.75", "S–Pt 2.31, S–Pt 2.35, S–Pt 2.76"], "packings_relaxed_with_the_potential": 80, "DFT's_other_packings_above_it_eV_per_molecule": [0.11, 0.12]}, {"molecules_per_nm²": 4.28, "area_per_molecule_Å²": 23.4, "molecules_in_the_cell": 2, "k_points": "4×9", "energy_of_the_equation_per_molecule_eV": {"rev-vdW-DF2": -2.0, "r²SCAN+rVV10": -2.22, "optB88-vdW": -2.18, "BEEF-vdW": -1.23}, "energy_per_area_in_rev-vdW-DF2_eV_per_nm²": -8.6, "change_of_work_function_eV": {"rev-vdW-DF2": -2.28, "r²SCAN+rVV10": -2.27, "optB88-vdW": -2.22, "BEEF-vdW": -2.1}, "work_function_of_the_clean_slab_eV": {"rev-vdW-DF2": 5.99, "r²SCAN+rVV10": 5.84, "optB88-vdW": 5.99, "BEEF-vdW": 5.92}, "tilt_of_each_tail_degrees": [33, 33], "thickness_Å": 9.2, "each_molecule's_bonds_to_the_face_Å": ["S–Pt 2.30, S–Pt 2.31, S–Pt 2.92", "S–Pt 2.31, S–Pt 2.36, S–Pt 2.82"], "packings_relaxed_with_the_potential": 68, "DFT's_other_packings_above_it_eV_per_molecule": [0.01, 0.23]}, {"molecules_per_nm²": 3.75, "area_per_molecule_Å²": 26.7, "molecules_in_the_cell": 1, "k_points": "9×9", "energy_of_the_equation_per_molecule_eV": {"rev-vdW-DF2": -2.12, "r²SCAN+rVV10": -2.38, "optB88-vdW": -2.28, "BEEF-vdW": -1.33}, "energy_per_area_in_rev-vdW-DF2_eV_per_nm²": -8.0, "change_of_work_function_eV": {"rev-vdW-DF2": -2.0, "r²SCAN+rVV10": -1.99, "optB88-vdW": -1.97, "BEEF-vdW": -1.84}, "work_function_of_the_clean_slab_eV": {"rev-vdW-DF2": 5.97, "r²SCAN+rVV10": 5.82, "optB88-vdW": 5.98, "BEEF-vdW": 5.91}, "tilt_of_each_tail_degrees": [41], "thickness_Å": 8.3, "each_molecule's_bonds_to_the_face_Å": ["S–Pt 2.31, S–Pt 2.32, S–Pt 2.89"], "packings_relaxed_with_the_potential": 60, "DFT's_other_packings_above_it_eV_per_molecule": [0.01, 0.12]}], "between_the_densities": {"molecules_per_nm²_with_the_lowest_energy_per_molecule": {"rev-vdW-DF2": 3.75, "r²SCAN+rVV10": 3.75, "optB88-vdW": 3.75, "BEEF-vdW": 3.75}, "one_density_is_within_0.05_eV_of_the_lowest_in_every_method": true, "energy_of_each_added_molecule_eV": {"from 3.75 to 4.28 per nm²": {"rev-vdW-DF2": -1.1, "r²SCAN+rVV10": -1.1, "optB88-vdW": -1.4, "BEEF-vdW": -0.5}, "from 4.28 to 5.00 per nm²": {"rev-vdW-DF2": 0.2, "r²SCAN+rVV10": -0.1, "optB88-vdW": 0.1, "BEEF-vdW": 1.5}}, "note": "An added molecule's energy is a small difference between two layers, which magnifies their errors several times."}, "structure_of_one_layer": {"molecules_per_nm²": 4.28, "cell_Å": [[-9.715, -2.404, 0.0], [0.0, -4.807, 0.0], [0.0, 0.0, 36.0]], "atoms_Å": ["Pt -2.78 -3.21 1.00 held", "Pt -1.39 -4.01 3.27 held", "Pt -0.02 0.01 5.64", "Pt -8.34 -3.17 8.01", "Pt 0.00 -3.21 1.00 held", "Pt -8.33 -6.41 3.27 held", "Pt -6.98 -2.38 5.53", "Pt -5.53 -3.17 7.75", "Pt -1.39 -0.80 1.00 held", "Pt 0.00 -1.60 3.27 held", "Pt -8.31 -4.76 5.61", "Pt -6.91 -5.56 7.97", "Pt -6.94 -5.61 1.00 held", "Pt -5.55 -1.60 3.27 held", "Pt -4.17 -2.40 5.50", "Pt -2.76 -3.17 7.74", "Pt -8.33 -3.21 1.00 held", "Pt -6.94 -4.01 3.27 held", "Pt -5.55 -4.84 5.60", "Pt -4.19 -5.56 7.90", "Pt -5.55 -3.21 1.00 held", "Pt -4.16 -4.01 3.27 held", "Pt -2.77 -4.81 5.53", "Pt -1.35 -0.69 7.99", "Pt -4.16 -5.61 1.00 held", "Pt -2.78 -1.60 3.27 held", "Pt -1.37 -2.38 5.52", "Pt -0.02 -3.10 7.85", "S -7.33 -6.92 9.79", "C -8.25 -5.99 10.99", "C -9.58 -6.22 11.36", "C -10.10 -5.58 12.48", "C -9.32 -4.70 13.27", "C -7.99 -4.47 12.86", "C -7.47 -5.10 11.74", "C -9.84 -4.10 14.52", "C -9.20 -2.99 15.10", "C -9.61 -2.48 16.33", "C -10.70 -3.04 17.00", "C -11.37 -4.12 16.42", "C -10.94 -4.65 15.20", "H -10.20 -6.91 10.77", "H -11.13 -5.79 12.76", "H -7.34 -3.81 13.44", "H -6.43 -4.92 11.44", "H -8.37 -2.51 14.59", "H -9.09 -1.61 16.76", "H -11.03 -2.64 17.95", "H -12.23 -4.57 16.92", "H -11.46 -5.52 14.79", "S -2.85 -6.00 9.74", "C -3.31 -4.93 11.11", "C -2.89 -5.39 12.37", "C -3.37 -4.79 13.53", "C -4.27 -3.71 13.49", "C -4.65 -3.25 12.21", "C -4.19 -3.85 11.04", "C -4.82 -3.11 14.73", "C -5.68 -1.99 14.69", "C -6.23 -1.46 15.85", "C -5.94 -2.02 17.09", "C -5.08 -3.11 17.16", "C -4.52 -3.65 15.99", "H -2.20 -6.23 12.44", "H -3.03 -5.20 14.48", "H -5.35 -2.42 12.10", "H -4.57 -3.51 10.07", "H -5.94 -1.53 13.73", "H -6.90 -0.60 15.78", "H -6.38 -1.60 18.01", "H -4.83 -3.57 18.12", "H -3.86 -4.51 16.09"]}, "run_times": ["rev-vdW-DF2 relaxation of a molecule in VASP, with the learned potential PET-MAD-S choosing the steps (23 atoms): 359 s on 32 vCPUs (AMD EPYC).", "single points of a molecule in VASP, in rev-vdW-DF2, optB88-vdW, BEEF-vdW (23 atoms): 350 s on 32 vCPUs (AMD EPYC).", "single points of a molecule in VASP, in r²SCAN+rVV10 (23 atoms): 216 s on 32 vCPUs (Intel Xeon).", "rev-vdW-DF2 relaxation of a molecule in VASP, with the learned potential PET-MAD-S choosing the steps (2 atoms): 160 s on 8 vCPUs (AMD EPYC).", "single points of a molecule in VASP, in rev-vdW-DF2, optB88-vdW, BEEF-vdW (2 atoms): 206 s on 8 vCPUs (AMD EPYC).", "single points of a molecule in VASP, in r²SCAN+rVV10 (2 atoms): 183 s on 8 vCPUs (AMD EPYC).", "search over packings with the learned potential PET-MAD-S and D3, 2 runs (68 to 72 atoms): 307 to 449 s each on 32 vCPUs (AMD EPYC).", "rev-vdW-DF2 relaxation in VASP, with the learned potential PET-MAD-S choosing the steps, 6 runs (68 to 72 atoms): 2,010 to 6,175 s each on 32 vCPUs (AMD EPYC, Intel Xeon).", "rev-vdW-DF2 relaxation in VASP, with the learned potential PET-MAD-S choosing the steps, 11 runs (16 to 38 atoms): 679 to 4,303 s each on 16 vCPUs (AMD EPYC, Intel Xeon).", "single points in VASP, in rev-vdW-DF2, optB88-vdW, BEEF-vdW, 3 runs (68 to 72 atoms): 1,939 to 5,707 s each on 32 vCPUs (AMD EPYC).", "single points in VASP, in rev-vdW-DF2, optB88-vdW, BEEF-vdW, 7 runs (16 to 38 atoms): 1,462 to 2,305 s each on 16 vCPUs (AMD EPYC, Intel Xeon).", "single points in VASP, in r²SCAN+rVV10, 6 runs (16 to 72 atoms): 1,807 to 10,388 s each on 32 vCPUs (AMD EPYC, Intel Xeon).", "single points in VASP, in rev-vdW-DF2, with spin, 2 runs (68 to 72 atoms): 794 to 1,312 s each on 32 vCPUs (AMD EPYC).", "search over packings with the learned potential PET-MAD-S and D3 (38 atoms): 227 s on 16 vCPUs (AMD EPYC).", "single points in VASP, in rev-vdW-DF2, with spin (38 atoms): 1,550 s on 16 vCPUs (AMD EPYC)."]}